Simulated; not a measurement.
{"formula": "Fr2LiSmI6", "space_group": "Fm-3m", "property": "effective masses", "method": {"name": "r²SCAN+rVV10 without spin–orbit coupling or phonons, as the bare bands' conductivity masses, averaged over each edge's carriers at 300 K", "program": "Our DFT code and BoltzTraP2 26.3.1", "known_error": "We have no test with 4f electrons in the core, and in our tests against HSE06 with spin–orbit coupling, r²SCAN's mean masses were 8% off for the electrons of 12 semiconductors and 13% off for the holes of nine, which were mostly too light."}, "notes": ["The distance to the next band is the least at one k-point, among the states within 0.1 eV of the edge.", "Spin–orbit coupling on its heavy atoms can change the masses markedly.", "Real 4f levels, which are left out, can lie within the gap, and then take the place of a band edge.", "Spin–orbit coupling splits a degenerate valence top, and in our tests on nine cubic crystals made the holes' density-of-states mass 1.8 times lighter.", "The remaining notes are on the crystal's structure and ground state.", "Nearly all the compounds of Fr from which the hull is built are copies of like elements' compounds, so a missing competing phase is likelier than usual.", "Sm is calculated as trivalent, with its 4f electrons held in the core, so their moment and levels are left out. Its PAW file is pslibrary's, regenerated with an added f projector that was set by agreement with VASP.", "Sm's empty 4f level may really lie below the conduction band, and narrow the gap.", "The gap in r²SCAN+rVV10 is usually too narrow, unless a real 4f level lies inside it.", "With spin–orbit coupling a gap in r²SCAN+rVV10 is usually too narrow, so it needn't be nearer the real one than the gap without.", "The ground state's values with spin–orbit coupling are our DFT code's without it, plus the changes that VASP finds in r²SCAN, since our DFT code can't add it with our PAW files that hold 4f electrons in the core."], "caution": "The crystal's structure or ground state is in some doubt; see the notes after the results.", "values": {"electron_mass_mₑ": 1.2, "electron_density_of_states_mass_mₑ": 3.5, "effective_density_of_conduction_states_at_300_K_per_cm3": 1.6e+20, "conduction_bottom_at": "Γ", "distance_to_the_next_conduction_band_eV": 0.0, "hole_mass_mₑ": 1.2, "hole_density_of_states_mass_mₑ": 5.1, "effective_density_of_valence_states_at_300_K_per_cm3": 2.9e+20, "valence_top_at": "Γ", "distance_to_the_next_valence_band_eV": 0.0}, "structure": {"cell": {"a": 11.98}, "sites": [["Fr", "8c", 0.25, 0.25, 0.25], ["Li", "4a", 0, 0, 0], ["Sm", "4b", 0.5, 0.5, 0.5], ["I", "24e", 0.2456, 0, 0]], "relaxed_in": "r²SCAN+rVV10", "starting_structure": "a guess, made by putting other elements into another crystal's structure, with its cell estimated from like compounds, by learned potentials and a fit to DFT's volumes"}, "ground_state": {"method": "r²SCAN+rVV10", "program": "our DFT code", "energy_above_hull_meV_per_atom": 0, "magnetic_order_without_4f_moments": "none"}, "notes_on_the_results": {"notes": ["Three bands meet at the conduction bottom, to within 5 meV.", "Three bands meet at the valence top, to within 5 meV.", "The remaining notes are on the crystal's structure and ground state.", "The ground state's band edges weren't searched for again with spin–orbit coupling, so its gap with that may be too wide."]}, "run_times": {"this_property": ["Our DFT code, r²SCAN+rVV10 single point with band energies (10 atoms, 3×3×3 k-mesh, bands at 10 k-points): 50 s on 4 vCPUs (Intel Xeon).", "Our DFT code, r²SCAN+rVV10 single point with band energies, 5 runs (10 atoms, 3×3×3 k-mesh): from 19 s (bands at 57 k-points) to 3.0 min (bands at 320 k-points) on 16 vCPUs (Intel Xeon), summing to 5.2 min.", "BoltzTraP2, band interpolation and Boltzmann transport (10 atoms, 9 bands, 260 irreducible k-points): 12 s on 4 vCPUs (Intel Xeon).", "Together these used 88 vCPU-minutes."]}}